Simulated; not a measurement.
{"formula": "Na2Si3P3", "space_group": "C2/m", "property": "orbital make-up of the electronic states", "method": {"name": "r²SCAN, with Löwdin's projections of the states", "program": "our DFT code", "known_error": "In our tests on 61 crystals, our DFT code and VASP agreed within 0.05 eV on a centre and 1 point on a share nine times in ten, but another choice of orbitals often changes a share by 10 to 60% of itself, and typically moves a centre by 0.1 eV, or by 0.3 for an early metal's d and 0.7 for a metal's p."}, "notes": ["Our DFT code projects the states on free atoms' orbitals, made orthogonal by Löwdin's method, and our own script averages over energy, so counts and shares are approximate.", "A shell's centre is the mean energy of the middle 80% of its filled states, over all its element's atoms, and its marks are the means around their 10% and 90% points. Its count includes its share of the bonds, so a formally empty shell has one too.", "Energies are from the valence-band top, and states are counted down to −17 eV. A shell may have gaps between its marks, so its centre is a mean and needn't be a level. Weight in a distant band can pull a mark far out, and the centre too.", "The shares of the highest filled and the lowest empty state are means over any states that are degenerate with them. Those within 0.3 eV can differ, since a flatter band nearby can outweigh that state.", "The rest of the states lies in shells that aren't named, such as most elements' outer s, or in no orbital, as between the atoms. Most metals' empty p shells aren't projected on, so their neighbours' counts and shares take in part of that weight.", "The remaining notes are on the crystal's structure and ground state.", "The gap in r²SCAN is typically 20 to 30% too narrow, by our tests."], "values": {"filled_shells": {"Si 3p": {"electrons_per_atom": 2.6, "centre_eV": null, "lower_mark_eV": null, "upper_mark_eV": -1.0}, "P 3p": {"electrons_per_atom": 3.9, "centre_eV": -3.13, "lower_mark_eV": -7.0, "upper_mark_eV": -1.0}}, "shares_within_0.3_eV_of_the_valence_band_top_percent": {"Si 3p": 44, "P 3p": 42, "the rest": 14}, "shares_within_0.3_eV_of_the_conduction_band_bottom_percent": {"Si 3p": 35, "P 3p": 27, "the rest": 38}, "shares_of_the_highest_filled_state_percent": {"Si 3p": 44, "P 3p": 43, "the rest": 13}, "shares_of_the_lowest_empty_state_percent": {"Si 3p": 35, "P 3p": 30, "the rest": 35}}, "structure": {"cell": {"a": 17.398, "b": 3.526, "c": 11.176, "beta": 93.9}, "sites": [["Na", "4i", 0.148, 0, 0.0408], ["Na", "4i", 0.1679, 0, 0.3578], ["Si", "4i", 0.0076, 0, 0.2182], ["Si", "4i", 0.0433, 0, 0.5854], ["Si", "4i", 0.3308, 0, 0.2384], ["P", "4i", 0.2455, 0, 0.8038], ["P", "4i", 0.3756, 0, 0.4363], ["P", "4i", 0.438, 0, 0.1365]], "relaxed_in": "r²SCAN", "starting_structure": "a guess, made by putting other elements into another crystal's structure, and relaxing or resizing it with learned potentials"}, "ground_state": {"method": "r²SCAN", "program": "our DFT code", "energy_above_hull_meV_per_atom": 0, "magnetic_order": "none"}, "notes_on_the_results": {"notes": ["Part of Si 3p lies far down, among the s bands, which pull its lower mark down to −10.8 eV, and can pull its centre too, which comes out at −4.26 eV, so neither is given as a value."]}, "run_times": {"this_property": ["Our DFT code, r²SCAN single point with density of states (16 atoms, 147 k-points, 1,280-point k-mesh for the density of states): 74 s on 16 vCPUs (Intel Xeon)."]}}